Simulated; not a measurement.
{"series": "I in intermetallic compounds, between the sites", "what_changes": "the host", "about": "These values are gathered from the members' own records, and the series may have further members that aren't given here. A pair of members is compared in the methods that have both. The methods disagree on it if two put it in opposite orders, each by more than any stated margin, and it's otherwise too close to tell if one is within that margin. Signs are counted likewise. A percentage is null where the mean size is within the margin. Agreement between methods doesn't show that they're right.", "quantities": [{"quantity": "the static solution energy from the guest's element, in eV", "methods_and_checks": ["The guest's element is taken as I₂ gas, which is not its standard state. Calculated in VASP, in an ideal crystal, at r²SCAN's structures, which began from learned potentials' searches. The other methods are single points. We found no sound measurement for this sort of guest and host, so these values are unchecked."], "members": [{"member": "Al₃Sc", "note": "In its lowest form the guest has taken a host atom's site, and pushed that atom out. In the lowest interstitial at least one of the host's atoms has left its own site, which may take a high barrier. The values assume that such an atom stays near, though it may go off altogether and leave the guest with a vacancy. Its own record lists a doubt.", "r²SCAN": 5.55, "r²SCAN+rVV10": 5.35, "PBEsol": 5.17, "RPBE": 5.4}, {"member": "ScAl", "note": "In its lowest form the guest has taken a host atom's site, and pushed that atom out. In the lowest interstitial at least one of the host's atoms has left its own site, which may take a high barrier. The values assume that such an atom stays near, though it may go off altogether and leave the guest with a vacancy. Its own record lists a doubt.", "r²SCAN": 4.82, "r²SCAN+rVV10": 4.62, "PBEsol": 4.36, "RPBE": 4.65}, {"member": "TiAl", "note": "In its lowest form the guest has taken a host atom's site, and pushed that atom out. In the lowest interstitial at least one of the host's atoms has left its own site, which may take a high barrier. The values assume that such an atom stays near, though it may go off altogether and leave the guest with a vacancy. Its own record lists a doubt.", "r²SCAN": 6.34, "r²SCAN+rVV10": 6.11, "PBEsol": 5.52, "RPBE": 6.2}, {"member": "TiAl₃", "note": "In its lowest form the guest has taken a host atom's site, and pushed that atom out. In the lowest interstitial at least one of the host's atoms has left its own site, which may take a high barrier. The values assume that such an atom stays near, though it may go off altogether and leave the guest with a vacancy. Its own record lists a doubt.", "r²SCAN": 5.14, "r²SCAN+rVV10": 4.91, "PBEsol": 4.53, "RPBE": 5.17}, {"member": "CoAl", "note": "In its lowest form the guest has taken a host atom's site, and pushed that atom out. Its own record lists a doubt.", "r²SCAN": 13.64, "r²SCAN+rVV10": 13.45, "PBEsol": 11.66, "RPBE": 12.01}, {"member": "NiAl", "note": "In its lowest form the guest has taken a host atom's site, and pushed that atom out. In the lowest interstitial at least one of the host's atoms has left its own site, which may take a high barrier. The values assume that such an atom stays near, though it may go off altogether and leave the guest with a vacancy. Its own record lists a doubt.", "r²SCAN": 10.01, "r²SCAN+rVV10": 9.82, "PBEsol": 8.84, "RPBE": 9.12}, {"member": "Ni₂Al₃", "note": "In its lowest form the guest has taken a host atom's site, and pushed that atom out. In the lowest interstitial at least one of the host's atoms has left its own site, which may take a high barrier. The values assume that such an atom stays near, though it may go off altogether and leave the guest with a vacancy. By the quicker settings, the guest in the undisturbed crystal lies about 1.4 eV higher, and would have a higher solution energy, a stronger binding to vacancies and perhaps a lower barrier, by up to that much. Its own record lists a doubt.", "r²SCAN": 4.44, "r²SCAN+rVV10": 4.13, "PBEsol": 3.73, "RPBE": 4.38}, {"member": "Ni₃Al", "note": "In its lowest form the guest has taken a host atom's site, and pushed that atom out. In the lowest interstitial at least one of the host's atoms has left its own site, which may take a high barrier. The values assume that such an atom stays near, though it may go off altogether and leave the guest with a vacancy. By the quicker settings, the guest in the undisturbed crystal lies about 1.2 eV higher, and would have a higher solution energy, a stronger binding to vacancies and perhaps a lower barrier, by up to that much. Its own record lists a doubt.", "r²SCAN": 6.5, "r²SCAN+rVV10": 6.36, "PBEsol": 5.78, "RPBE": 6.07}, {"member": "CuAl₂", "note": "Its own record lists a doubt.", "r²SCAN": 4.58, "r²SCAN+rVV10": 4.43, "PBEsol": 3.92, "RPBE": 3.99}, {"member": "NbAl₃", "note": "In its lowest form the guest has taken a host atom's site, and pushed that atom out. In the lowest interstitial at least one of the host's atoms has left its own site, which may take a high barrier. The values assume that such an atom stays near, though it may go off altogether and leave the guest with a vacancy. Its own record lists a doubt.", "r²SCAN": 8.66, "r²SCAN+rVV10": 8.42, "PBEsol": 7.74, "RPBE": 8.32}, {"member": "RuAl", "note": "In its lowest form the guest has taken a host atom's site, and pushed that atom out. In the lowest interstitial at least one of the host's atoms has left its own site, which may take a high barrier. The values assume that such an atom stays near, though it may go off altogether and leave the guest with a vacancy. Its own record lists a doubt.", "r²SCAN": 8.34, "r²SCAN+rVV10": 8.16, "PBEsol": 7.76, "RPBE": 8.29}, {"member": "Ru₂Al₃", "note": "In its lowest form the guest has taken a host atom's site, and pushed that atom out. In the lowest interstitial at least one of the host's atoms has left its own site, which may take a high barrier. The values assume that such an atom stays near, though it may go off altogether and leave the guest with a vacancy. By the quicker settings, the guest in the undisturbed crystal lies about 2.7 eV higher, and would have a higher solution energy, a stronger binding to vacancies and perhaps a lower barrier, by up to that much. Its own record lists a doubt.", "r²SCAN": 8.59, "r²SCAN+rVV10": 8.39, "PBEsol": 7.64, "RPBE": 8.2}, {"member": "RhAl", "note": "Its own record lists a doubt.", "r²SCAN": 12.53, "r²SCAN+rVV10": 12.49, "PBEsol": 11.51, "RPBE": 11.43}, {"member": "OsAl", "note": "In its lowest form the guest has taken a host atom's site, and pushed that atom out. In the lowest interstitial at least one of the host's atoms has left its own site, which may take a high barrier. The values assume that such an atom stays near, though it may go off altogether and leave the guest with a vacancy. Its own record lists a doubt.", "r²SCAN": 10.42, "r²SCAN+rVV10": 10.19, "PBEsol": 9.66, "RPBE": 10.18}, {"member": "IrAl", "note": "Its own record lists a doubt.", "r²SCAN": 14.37, "r²SCAN+rVV10": 14.26, "PBEsol": 13.08, "RPBE": 12.97}, {"member": "PtAl₂", "note": "In its lowest form the guest has taken a host atom's site, and pushed that atom out. In the lowest interstitial at least one of the host's atoms has left its own site, which may take a high barrier. The values assume that such an atom stays near, though it may go off altogether and leave the guest with a vacancy. By the quicker settings, the guest in the undisturbed crystal lies about 3.6 eV higher, and would have a higher solution energy, a stronger binding to vacancies and perhaps a lower barrier, by up to that much. Its own record lists a doubt.", "r²SCAN": 2.28, "r²SCAN+rVV10": 2.04, "PBEsol": 1.76, "RPBE": 2.48}], "agreement": {"margin": 0.03, "all methods": {"on_each_member's_sign": {"agree": 16, "disagree": 0}, "on_each_pair's_order": {"agree": 115, "disagree": 3, "too_close_to_tell": 2}}, "r²SCAN+rVV10 against r²SCAN": {"on_each_member's_sign": {"agree": 16, "disagree": 0}, "on_each_pair's_order": {"agree": 119, "disagree": 0, "too_close_to_tell": 1}, "mean_difference": -0.192, "mean_absolute_difference_as_percent_of_the_mean_size": 2.4, "mean_absolute_difference_in_changes_between_members_as_percent_of_their_mean_size": 1.6}, "PBEsol against r²SCAN": {"on_each_member's_sign": {"agree": 16, "disagree": 0}, "on_each_pair's_order": {"agree": 118, "disagree": 1, "too_close_to_tell": 1}, "mean_difference": -0.847, "mean_absolute_difference_as_percent_of_the_mean_size": 10.7}, "RPBE against r²SCAN": {"on_each_member's_sign": {"agree": 16, "disagree": 0}, "on_each_pair's_order": {"agree": 116, "disagree": 3, "too_close_to_tell": 1}, "mean_difference": -0.459, "mean_absolute_difference_as_percent_of_the_mean_size": 6.2, "mean_absolute_difference_in_changes_between_members_as_percent_of_their_mean_size": 14.2}}}, {"quantity": "the static migration barrier in the easiest direction, in eV", "methods_and_checks": ["Calculated in VASP, in an ideal crystal, at r²SCAN's structures, which began from learned potentials' searches. The other methods are single points. We found no sound measurement for this sort of guest and host, so these values are unchecked."], "members": [{"member": "Al₃Sc", "note": "In its lowest form the guest has taken a host atom's site, and pushed that atom out. In the lowest interstitial at least one of the host's atoms has left its own site, which may take a high barrier. The values assume that such an atom stays near, though it may go off altogether and leave the guest with a vacancy. With vacancies in equilibrium, r²SCAN has at most about 10^-18 of the guests as interstitials at 400 °C. Its own record lists a doubt.", "r²SCAN": 1.34, "r²SCAN+rVV10": 1.35, "PBEsol": 1.23, "RPBE": 1.19}, {"member": "ScAl", "note": "In its lowest form the guest has taken a host atom's site, and pushed that atom out. In the lowest interstitial at least one of the host's atoms has left its own site, which may take a high barrier. The values assume that such an atom stays near, though it may go off altogether and leave the guest with a vacancy. With vacancies in equilibrium, r²SCAN has at most about 10^-17 of the guests as interstitials at 400 °C. Its own record lists a doubt.", "r²SCAN": 0.64, "r²SCAN+rVV10": 0.65, "PBEsol": 0.56, "RPBE": 0.61}, {"member": "TiAl", "note": "In its lowest form the guest has taken a host atom's site, and pushed that atom out. In the lowest interstitial at least one of the host's atoms has left its own site, which may take a high barrier. The values assume that such an atom stays near, though it may go off altogether and leave the guest with a vacancy. With vacancies in equilibrium, r²SCAN has at most about 10^-28 of the guests as interstitials at 400 °C. Its own record lists a doubt.", "r²SCAN": 1.3, "r²SCAN+rVV10": 1.33, "RPBE": 1.15}, {"member": "TiAl₃", "note": "In its lowest form the guest has taken a host atom's site, and pushed that atom out. In the lowest interstitial at least one of the host's atoms has left its own site, which may take a high barrier. The values assume that such an atom stays near, though it may go off altogether and leave the guest with a vacancy. With vacancies in equilibrium, r²SCAN has at most about 10^-21 of the guests as interstitials at 400 °C. Its own record lists a doubt.", "r²SCAN+rVV10": 2.35, "PBEsol": 2.25, "RPBE": 2.11}, {"member": "CoAl", "note": "In its lowest form the guest has taken a host atom's site, and pushed that atom out. With vacancies in equilibrium, r²SCAN has at most about 10^-52 of the guests as interstitials at 400 °C. Its own record lists a doubt.", "r²SCAN+rVV10": 0.89, "PBEsol": 1.09, "RPBE": 0.82}, {"member": "NiAl", "note": "In its lowest form the guest has taken a host atom's site, and pushed that atom out. In the lowest interstitial at least one of the host's atoms has left its own site, which may take a high barrier. The values assume that such an atom stays near, though it may go off altogether and leave the guest with a vacancy. With vacancies in equilibrium, r²SCAN has at most about 10^-33 of the guests as interstitials at 400 °C. Its own record lists a doubt.", "r²SCAN": 0.62, "r²SCAN+rVV10": 0.64, "PBEsol": 0.6, "RPBE": 0.54}, {"member": "Ni₂Al₃", "note": "In its lowest form the guest has taken a host atom's site, and pushed that atom out. In the lowest interstitial at least one of the host's atoms has left its own site, which may take a high barrier. The values assume that such an atom stays near, though it may go off altogether and leave the guest with a vacancy. By the quicker settings, the guest in the undisturbed crystal lies about 1.4 eV higher, and would have a higher solution energy, a stronger binding to vacancies and perhaps a lower barrier, by up to that much. With vacancies in equilibrium, r²SCAN has at most about 10^-7 of the guests as interstitials at 400 °C. Its own record lists a doubt.", "r²SCAN": 1.52, "r²SCAN+rVV10": 1.53, "PBEsol": 1.22, "RPBE": 1.14}, {"member": "Ni₃Al", "note": "In its lowest form the guest has taken a host atom's site, and pushed that atom out. In the lowest interstitial at least one of the host's atoms has left its own site, which may take a high barrier. The values assume that such an atom stays near, though it may go off altogether and leave the guest with a vacancy. By the quicker settings, the guest in the undisturbed crystal lies about 1.2 eV higher, and would have a higher solution energy, a stronger binding to vacancies and perhaps a lower barrier, by up to that much. With vacancies in equilibrium, r²SCAN has at most about 10^-25 of the guests as interstitials at 400 °C. Its own record lists a doubt.", "r²SCAN": 1.34, "r²SCAN+rVV10": 1.35, "PBEsol": 1.1, "RPBE": 1.17}, {"member": "CuAl₂", "note": "With vacancies in equilibrium, r²SCAN has at most about 10^-13 of the guests as interstitials at 400 °C. Its own record lists a doubt.", "r²SCAN+rVV10": 0.68, "PBEsol": 0.73, "RPBE": 0.65}, {"member": "NbAl₃", "note": "In its lowest form the guest has taken a host atom's site, and pushed that atom out. In the lowest interstitial at least one of the host's atoms has left its own site, which may take a high barrier. The values assume that such an atom stays near, though it may go off altogether and leave the guest with a vacancy. With vacancies in equilibrium, r²SCAN has at most about 10^-30 of the guests as interstitials at 400 °C. Its own record lists a doubt.", "r²SCAN": 2.01, "r²SCAN+rVV10": 2.04, "PBEsol": 1.84, "RPBE": 1.67}, {"member": "RuAl", "note": "In its lowest form the guest has taken a host atom's site, and pushed that atom out. In the lowest interstitial at least one of the host's atoms has left its own site, which may take a high barrier. The values assume that such an atom stays near, though it may go off altogether and leave the guest with a vacancy. With vacancies in equilibrium, r²SCAN has at most about 10^-35 of the guests as interstitials at 400 °C. Its own record lists a doubt.", "r²SCAN+rVV10": 1.71, "PBEsol": 1.79, "RPBE": 1.44}, {"member": "Ru₂Al₃", "note": "In its lowest form the guest has taken a host atom's site, and pushed that atom out. In the lowest interstitial at least one of the host's atoms has left its own site, which may take a high barrier. The values assume that such an atom stays near, though it may go off altogether and leave the guest with a vacancy. By the quicker settings, the guest in the undisturbed crystal lies about 2.7 eV higher, and would have a higher solution energy, a stronger binding to vacancies and perhaps a lower barrier, by up to that much. With vacancies in equilibrium, r²SCAN has at most about 10^-34 of the guests as interstitials at 400 °C. Its own record lists a doubt.", "r²SCAN": 2.06, "r²SCAN+rVV10": 2.1, "PBEsol": 2.1, "RPBE": 1.87}, {"member": "RhAl", "note": "With vacancies in equilibrium, r²SCAN has at most about 10^-40 of the guests as interstitials at 400 °C. Its own record lists a doubt.", "r²SCAN": 0.73, "r²SCAN+rVV10": 0.73, "PBEsol": 0.73}, {"member": "OsAl", "note": "In its lowest form the guest has taken a host atom's site, and pushed that atom out. In the lowest interstitial at least one of the host's atoms has left its own site, which may take a high barrier. The values assume that such an atom stays near, though it may go off altogether and leave the guest with a vacancy. With vacancies in equilibrium, r²SCAN has at most about 10^-44 of the guests as interstitials at 400 °C. Its own record lists a doubt.", "r²SCAN+rVV10": 1.24, "PBEsol": 1.22, "RPBE": 0.91}, {"member": "IrAl", "note": "With vacancies in equilibrium, r²SCAN has at most about 10^-42 of the guests as interstitials at 400 °C. Its own record lists a doubt.", "r²SCAN": 1.25, "r²SCAN+rVV10": 1.26, "PBEsol": 1.19, "RPBE": 1.12}, {"member": "PtAl₂", "note": "In its lowest form the guest has taken a host atom's site, and pushed that atom out. In the lowest interstitial at least one of the host's atoms has left its own site, which may take a high barrier. The values assume that such an atom stays near, though it may go off altogether and leave the guest with a vacancy. By the quicker settings, the guest in the undisturbed crystal lies about 3.6 eV higher, and would have a higher solution energy, a stronger binding to vacancies and perhaps a lower barrier, by up to that much. Its own record lists a doubt.", "r²SCAN": 2.62, "r²SCAN+rVV10": 2.6, "PBEsol": 2.44, "RPBE": 2.26}]}, {"quantity": "log₁₀ of a lone interstitial's diffusivity in m²/s, in the fastest direction at 400 °C, by transition-state theory with the guest's own vibrations", "methods_and_checks": ["Calculated in VASP, in an ideal crystal, at r²SCAN's structures, which began from learned potentials' searches. The other methods are single points. We found no sound measurement for this sort of guest and host, so these values are unchecked."], "members": [{"member": "Al₃Sc", "note": "In its lowest form the guest has taken a host atom's site, and pushed that atom out. In the lowest interstitial at least one of the host's atoms has left its own site, which may take a high barrier. The values assume that such an atom stays near, though it may go off altogether and leave the guest with a vacancy. With vacancies in equilibrium, r²SCAN has at most about 10^-18 of the guests as interstitials at 400 °C. Its own record lists a doubt.", "r²SCAN": -17.0, "r²SCAN+rVV10": -17.1, "PBEsol": -16.1, "RPBE": -15.9}, {"member": "ScAl", "note": "In its lowest form the guest has taken a host atom's site, and pushed that atom out. In the lowest interstitial at least one of the host's atoms has left its own site, which may take a high barrier. The values assume that such an atom stays near, though it may go off altogether and leave the guest with a vacancy. With vacancies in equilibrium, r²SCAN has at most about 10^-17 of the guests as interstitials at 400 °C. Its own record lists a doubt.", "r²SCAN": -12.3, "r²SCAN+rVV10": -12.3, "PBEsol": -11.7, "RPBE": -12.2}, {"member": "TiAl", "note": "In its lowest form the guest has taken a host atom's site, and pushed that atom out. In the lowest interstitial at least one of the host's atoms has left its own site, which may take a high barrier. The values assume that such an atom stays near, though it may go off altogether and leave the guest with a vacancy. With vacancies in equilibrium, r²SCAN has at most about 10^-28 of the guests as interstitials at 400 °C. Its own record lists a doubt.", "r²SCAN": -16.8, "r²SCAN+rVV10": -17.0, "PBEsol": -15.2, "RPBE": -15.1}, {"member": "TiAl₃", "note": "In its lowest form the guest has taken a host atom's site, and pushed that atom out. In the lowest interstitial at least one of the host's atoms has left its own site, which may take a high barrier. The values assume that such an atom stays near, though it may go off altogether and leave the guest with a vacancy. With vacancies in equilibrium, r²SCAN has at most about 10^-21 of the guests as interstitials at 400 °C. Its own record lists a doubt.", "r²SCAN+rVV10": -24.5, "PBEsol": -23.5, "RPBE": -22.6}, {"member": "CoAl", "note": "In its lowest form the guest has taken a host atom's site, and pushed that atom out. With vacancies in equilibrium, r²SCAN has at most about 10^-52 of the guests as interstitials at 400 °C. Its own record lists a doubt.", "r²SCAN+rVV10": -14.6, "PBEsol": -15.8, "RPBE": -13.8}, {"member": "NiAl", "note": "In its lowest form the guest has taken a host atom's site, and pushed that atom out. In the lowest interstitial at least one of the host's atoms has left its own site, which may take a high barrier. The values assume that such an atom stays near, though it may go off altogether and leave the guest with a vacancy. With vacancies in equilibrium, r²SCAN has at most about 10^-33 of the guests as interstitials at 400 °C. Its own record lists a doubt.", "r²SCAN": -12.6, "r²SCAN+rVV10": -12.7, "PBEsol": -12.3, "RPBE": -11.8}, {"member": "Ni₂Al₃", "note": "In its lowest form the guest has taken a host atom's site, and pushed that atom out. In the lowest interstitial at least one of the host's atoms has left its own site, which may take a high barrier. The values assume that such an atom stays near, though it may go off altogether and leave the guest with a vacancy. By the quicker settings, the guest in the undisturbed crystal lies about 1.4 eV higher, and would have a higher solution energy, a stronger binding to vacancies and perhaps a lower barrier, by up to that much. With vacancies in equilibrium, r²SCAN has at most about 10^-7 of the guests as interstitials at 400 °C. Its own record lists a doubt.", "r²SCAN": -18.4, "r²SCAN+rVV10": -18.4, "PBEsol": -16.2, "RPBE": -15.8}, {"member": "Ni₃Al", "note": "In its lowest form the guest has taken a host atom's site, and pushed that atom out. In the lowest interstitial at least one of the host's atoms has left its own site, which may take a high barrier. The values assume that such an atom stays near, though it may go off altogether and leave the guest with a vacancy. By the quicker settings, the guest in the undisturbed crystal lies about 1.2 eV higher, and would have a higher solution energy, a stronger binding to vacancies and perhaps a lower barrier, by up to that much. With vacancies in equilibrium, r²SCAN has at most about 10^-25 of the guests as interstitials at 400 °C. Its own record lists a doubt.", "r²SCAN": -18.0, "r²SCAN+rVV10": -18.2, "PBEsol": -16.2, "RPBE": -16.8}, {"member": "CuAl₂", "note": "With vacancies in equilibrium, r²SCAN has at most about 10^-13 of the guests as interstitials at 400 °C. Its own record lists a doubt.", "r²SCAN+rVV10": -12.3, "PBEsol": -12.3, "RPBE": -11.8}, {"member": "NbAl₃", "note": "In its lowest form the guest has taken a host atom's site, and pushed that atom out. In the lowest interstitial at least one of the host's atoms has left its own site, which may take a high barrier. The values assume that such an atom stays near, though it may go off altogether and leave the guest with a vacancy. With vacancies in equilibrium, r²SCAN has at most about 10^-30 of the guests as interstitials at 400 °C. Its own record lists a doubt.", "r²SCAN": -21.5, "r²SCAN+rVV10": -21.8, "PBEsol": -20.3, "RPBE": -19.0}, {"member": "RuAl", "note": "In its lowest form the guest has taken a host atom's site, and pushed that atom out. In the lowest interstitial at least one of the host's atoms has left its own site, which may take a high barrier. The values assume that such an atom stays near, though it may go off altogether and leave the guest with a vacancy. With vacancies in equilibrium, r²SCAN has at most about 10^-35 of the guests as interstitials at 400 °C. Its own record lists a doubt.", "r²SCAN+rVV10": -19.9, "PBEsol": -20.2, "RPBE": -17.6}, {"member": "Ru₂Al₃", "note": "In its lowest form the guest has taken a host atom's site, and pushed that atom out. In the lowest interstitial at least one of the host's atoms has left its own site, which may take a high barrier. The values assume that such an atom stays near, though it may go off altogether and leave the guest with a vacancy. By the quicker settings, the guest in the undisturbed crystal lies about 2.7 eV higher, and would have a higher solution energy, a stronger binding to vacancies and perhaps a lower barrier, by up to that much. With vacancies in equilibrium, r²SCAN has at most about 10^-34 of the guests as interstitials at 400 °C. Its own record lists a doubt.", "r²SCAN": -22.8, "r²SCAN+rVV10": -23.1, "PBEsol": -23.1, "RPBE": -21.4}, {"member": "RhAl", "note": "With vacancies in equilibrium, r²SCAN has at most about 10^-40 of the guests as interstitials at 400 °C. Its own record lists a doubt.", "r²SCAN": -12.6, "r²SCAN+rVV10": -12.6, "PBEsol": -12.6}, {"member": "OsAl", "note": "In its lowest form the guest has taken a host atom's site, and pushed that atom out. In the lowest interstitial at least one of the host's atoms has left its own site, which may take a high barrier. The values assume that such an atom stays near, though it may go off altogether and leave the guest with a vacancy. With vacancies in equilibrium, r²SCAN has at most about 10^-44 of the guests as interstitials at 400 °C. Its own record lists a doubt.", "r²SCAN+rVV10": -16.8, "PBEsol": -16.6}, {"member": "IrAl", "note": "With vacancies in equilibrium, r²SCAN has at most about 10^-42 of the guests as interstitials at 400 °C. Its own record lists a doubt.", "r²SCAN": -16.3, "r²SCAN+rVV10": -16.3, "PBEsol": -15.7, "RPBE": -15.3}, {"member": "PtAl₂", "note": "In its lowest form the guest has taken a host atom's site, and pushed that atom out. In the lowest interstitial at least one of the host's atoms has left its own site, which may take a high barrier. The values assume that such an atom stays near, though it may go off altogether and leave the guest with a vacancy. By the quicker settings, the guest in the undisturbed crystal lies about 3.6 eV higher, and would have a higher solution energy, a stronger binding to vacancies and perhaps a lower barrier, by up to that much. Its own record lists a doubt.", "r²SCAN": -25.8, "r²SCAN+rVV10": -25.6, "PBEsol": -24.5, "RPBE": -23.1}]}]}